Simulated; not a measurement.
{"material": "F-43m GaSb(111)A on P-3m1 SrMg₂As₂(0001)", "family": "junctions of semiconductors and insulators", "design": {"substrate": "SrMg2As2", "film": "GaSb", "fit": 1}, "method": "One abrupt interface between two stoichiometric slabs in vacuum, at 0 K, with the film strained to the substrate. Indices are on the axes of each space group's standard setting. Each crystal was relaxed beforehand in r²SCAN+rVV10 in VASP. The learned potential PET-MAD ranked its faces and endings, and with D3 chose the arrangement, and but for magnetic metals and some other magnets set the film's thinning and inner displacements and each slab's far face, which DFT holds as they are. r²SCAN+rVV10 in our DFT code (PAW, 480 eV, dipole correction) relaxed up to 6 Å on each side of the interface, and the same atoms of each slab alone, for up to three pairs of endings. The values are those of the pair with the highest work of separation less the cost of its two cuts, which is the potential's less what the bare slabs gain in DFT. Band edges are those of the unstrained bulk crystals in HSE06, plus any spin–orbit shift from r²SCAN in VASP, lined up by the atoms' potentials in each slab's middle, and followed to the interface along any field there.", "check_against_measurements": {"summary": "The valence offsets were compared with published measurements on 103 pairs, whatever face was measured, and the conduction offsets on 40, many of them derived from measured gaps. They were 0.91 and 0.93 eV off (root mean square). Half of the valence offsets were within 0.38 eV, but 19 missed by over 1 eV, and the worst by 3.9 eV. Sorted afterwards, those with a face that is said to be made neutral by a partly filled plane, or with a warning of a field, did no better than predicting no change, and those with a gap of over 6 eV were about 1.2 eV off. The work and the dipole are unchecked. About a fifth of the library was added after this comparison: most of its magnets, ordered alloys and semimetals, every crystal of over 24 atoms, and those with Pr, Nd or a noble gas.", "properties": {"valence offset": {"bar": "missed, with a mean error in a change of 0.92 eV, against a bar of 0.35 and 1.76 for predicting no change", "least_change_taken_as_resolved": "0.95 eV"}, "conduction offset": {"bar": "missed, with a mean error in a change of 0.70 eV, against a bar of 0.35 and 1.42 for predicting no change", "least_change_taken_as_resolved": "0.95 eV"}}}, "known_limit": "Our DFT code often warns that a k-mesh, which is shifted off Γ, lacks the crystal's symmetry. For 107 bulk crystals with that warning, the HSE06 gaps were within 0.1 eV of VASP's. Its effect on the slabs is untested.", "warnings": ["Nothing tests how far the two crystals would react in time, or whether this interface could be grown. Other faces, endings or oxygen contents can give very different values."], "caution": "Some of these results are doubtful; see the notes after them.", "substrate": {"formula": "SrMg2As2", "space_group": "P-3m1", "lattice_lengths_A": [4.402, 4.402, 7.389], "face": "(0001)", "cells_in_the_ending": 1, "outer_planes_before_relaxing": "Mg, As at 0.8 Å, Sr at 2.7 Å", "on_the_relaxed_bare_face": "each element's outermost atom lies at a depth of 0.0 Å for Mg, 0.6 Å for As and 2.6 Å for Sr", "hse06_gap_eV": 1.86, "r2scan_rvv10_gap_without_spin_orbit_coupling_eV": 1.7, "spin_orbit_coupling_included": true, "bare_ionisation_energy_eV": 4.18, "bare_electron_affinity_eV": 2.33}, "film": {"formula": "GaSb", "space_group": "F-43m", "lattice_lengths_A": [6.11, 6.11, 6.11], "face": "(111)A", "cells_in_the_ending": 4, "outer_planes_before_relaxing": "Ga₃, Sb₄ at 0.9 Å", "on_the_relaxed_bare_face": "each element's outermost atom lies at a depth of 0.0 Å for Ga and 0.0 Å for Sb", "note": "The lattice lengths are the unstrained crystal's, and the bare levels the strained film's.", "hse06_gap_eV": 0.61, "r2scan_rvv10_gap_without_spin_orbit_coupling_eV": 0.49, "spin_orbit_coupling_included": true, "bare_ionisation_energy_eV": 4.31, "bare_electron_affinity_eV": 3.7}, "fit": "4 cells of GaSb(111)A on 4 of SrMg₂As₂(0001), with [01-1] along [11-20], in 67.1 Å² and 116 atoms; the film is strained by +1.9% and +1.9% in the plane and −0.8% along its normal", "values": {"valence_offset_eV": 0.83, "conduction_offset_eV": -0.42, "work_of_separation_J_per_m2": 0.95, "shortest_distance_across_A": 2.71, "interface_dipole_eV": 0.95, "alignment": "straddling (type I), with the lower conduction edge in GaSb and the higher valence edge in GaSb"}, "standard_errors": {"valence_offset_eV": 0.05, "conduction_offset_eV": 0.05, "interface_dipole_eV": 0.05}, "definitions": {"valence_offset_eV": "The film's valence edge less the substrate's.", "conduction_offset_eV": "The film's conduction edge less the substrate's.", "work_of_separation_J_per_m2": "The energy to part the interface into two relaxed slabs, with the film still strained.", "shortest_distance_across_A": "The shortest distance between an atom of the substrate and one of the film.", "interface_dipole_eV": "How far joining raises the film's levels against the substrate's, from where a common vacuum level puts them.", "standard_errors": "Rough allowances for tied endings, a field in a slab, charge in r²SCAN's bands or a semimetal's gap on the k-mesh. They aren't statistical, and leave out the method's own error."}, "search": ["the learned potential PET-MAD, with D3's dispersion, relaxed 32 placings of 2 pairs of endings, and has a work of separation of 1.02 J/m² for this one", "SrMg₂As₂ ends, before relaxing and in one cell of its face, in Mg, As at 0.8 Å, Sr at 2.7 Å", "GaSb(111)A is made neutral by a partly filled outer plane, and ends, before relaxing and in 4 cells of its face, in Ga₃, Sb₄ at 0.9 Å"], "other_endings": ["in the same DFT with GaSb ending in Sb, Ga₄ at 2.6 Å, which ranks 0.44 J/m² behind: valence offset +0.18 eV, conduction offset −1.06 eV, dipole +0.66 eV and work of separation 0.55 J/m², with a bare ionisation energy of 4.66 eV for GaSb and Ga–Mg nearest across (its joined cell's furthest atom, of Sb, moved 2.44 Å; less sure, for next to no gap in the joined cell, a rearranged joined cell and a rearranged bare slab)"], "bonding": "shortest distance across 2.71 Å (Ga–As, the film's atom first); contacts within 1.17 times their covalent radii and 0.7 Å of both atoms' shortest: Ga–As 4.5 per nm² at 2.71–2.73 Å, Sb–Mg 6.0 per nm² at 2.80–2.84 Å", "structure": {"cell_A": [[8.804, 0.0, 0.0], [-4.402, 7.624, 0.0], [0.0, 0.0, 60.48]], "symbols": "Mg As Sr As Mg Mg As Sr As Mg Mg As Sr As Mg Mg As Sr As Mg Mg As Sr As Mg Mg As Sr As Mg Mg As Sr As Mg Mg As Sr As Mg Mg As Sr As Mg Mg As Sr As Mg Mg As Sr As Mg Mg As Sr As Mg Ga Sb Sb Sb Sb Ga Ga Ga Ga Sb Sb Sb Sb Ga Ga Ga Ga Sb Sb Sb Sb Ga Ga Ga Ga Sb Sb Sb Sb Ga Ga Ga Ga Sb Sb Sb Sb Ga Ga Ga Ga Sb Sb Sb Sb Ga Ga Ga Ga Sb Sb Sb Sb Ga Ga Ga", "substrate_atoms": 60, "positions_from_the_learned_potential_A": [[2.2, 1.27, 7.04], [-0.0, 2.54, 7.63], [0.0, 0.0, 9.64], [2.2, 1.27, 11.56], [-0.0, 2.54, 12.36], [2.2, 1.27, 14.26], [-0.0, 2.54, 15.07], [0.0, 0.0, 17.01], [2.2, 1.27, 18.95], [-0.0, 2.54, 19.75], [2.2, 1.27, 21.65], [-0.01, 2.55, 22.47], [4.4, 7.62, 24.35], [2.2, 1.27, 26.02], [0.16, 2.45, 27.07], [-0.0, 5.09, 7.04], [-2.2, 6.36, 7.63], [-2.2, 3.82, 9.64], [-0.0, 5.08, 11.56], [-2.2, 6.35, 12.36], [-0.0, 5.08, 14.26], [-2.2, 6.35, 15.07], [-2.2, 3.81, 17.01], [-0.0, 5.08, 18.95], [-2.2, 6.35, 19.75], [-0.0, 5.08, 21.65], [-2.2, 6.34, 22.47], [6.6, 3.81, 24.43], [-0.02, 5.06, 26.45], [-2.2, 6.52, 27.06], [6.6, 1.27, 7.04], [4.4, 2.54, 7.63], [4.4, 0.0, 9.64], [6.6, 1.27, 11.56], [4.4, 2.54, 12.36], [6.6, 1.27, 14.26], [4.4, 2.54, 15.07], [4.4, -0.0, 17.01], [6.6, 1.27, 18.95], [4.4, 2.54, 19.75], [6.6, 1.27, 21.65], [4.41, 2.55, 22.47], [0.0, 7.62, 24.35], [6.61, 1.29, 26.45], [4.25, 2.45, 27.07], [4.4, 5.09, 7.04], [2.2, 6.36, 7.63], [2.2, 3.82, 9.64], [4.4, 5.08, 11.56], [2.2, 6.35, 12.36], [4.4, 5.08, 14.26], [2.2, 6.35, 15.07], [2.2, 3.81, 17.01], [4.4, 5.08, 18.95], [2.2, 6.35, 19.75], [4.4, 5.08, 21.65], [2.2, 6.35, 22.47], [2.2, 3.82, 24.35], [4.42, 5.06, 26.45], [2.2, 6.35, 27.07], [-0.06, 2.57, 53.44], [0.01, 2.55, 50.68], [2.23, 6.35, 50.95], [-2.19, 6.35, 50.94], [4.42, 2.55, 50.95], [2.3, 1.22, 50.02], [4.42, 5.08, 50.02], [0.02, 5.19, 50.01], [6.53, 1.22, 50.01], [2.21, 1.27, 47.32], [4.41, 5.08, 47.32], [0.01, 5.08, 47.32], [6.61, 1.27, 47.32], [0.0, 7.62, 46.48], [-2.2, 3.81, 46.48], [2.21, 3.81, 46.48], [-4.4, 7.62, 46.48], [0.0, 7.62, 43.83], [-2.2, 3.81, 43.83], [2.21, 3.81, 43.83], [-4.4, 7.62, 43.83], [2.21, 6.35, 42.98], [0.0, 2.54, 42.98], [4.41, 2.54, 42.98], [-2.2, 6.35, 42.98], [2.21, 6.35, 40.33], [0.0, 2.54, 40.33], [4.41, 2.54, 40.33], [-2.2, 6.35, 40.33], [4.41, 5.08, 39.48], [2.21, 1.27, 39.48], [6.61, 1.27, 39.48], [0.0, 5.08, 39.48], [4.41, 5.08, 36.83], [2.21, 1.27, 36.83], [6.61, 1.27, 36.83], [0.0, 5.08, 36.83], [-2.2, 3.81, 35.98], [0.0, 7.62, 35.98], [-4.4, 7.62, 35.98], [2.21, 3.81, 35.98], [-2.19, 3.81, 33.32], [4.4, 0.0, 33.34], [0.01, 0.0, 33.34], [2.21, 3.8, 33.34], [0.0, 2.54, 32.47], [2.2, 6.35, 32.54], [-2.2, 6.35, 32.47], [4.41, 2.54, 32.47], [0.18, 2.44, 29.86], [2.2, 6.36, 29.91], [-2.21, 6.58, 29.86], [4.22, 2.44, 29.86], [4.52, 5.02, 29.12], [-0.12, 5.02, 29.12], [6.6, 1.41, 29.12]], "relaxed_positions_A": [[2.2, 1.27, 7.04], [-0.0, 2.54, 7.63], [0.0, 0.0, 9.64], [2.2, 1.27, 11.56], [0.0, 2.54, 12.36], [2.2, 1.27, 14.26], [0.0, 2.54, 15.07], [0.0, 0.0, 17.01], [2.2, 1.27, 18.95], [0.0, 2.54, 19.75], [2.2, 1.27, 21.65], [-0.01, 2.55, 22.46], [4.4, 7.62, 24.37], [2.2, 1.27, 26.02], [0.15, 2.46, 27.07], [-0.0, 5.09, 7.04], [-2.2, 6.36, 7.63], [-2.2, 3.82, 9.64], [0.0, 5.08, 11.56], [-2.2, 6.35, 12.36], [0.0, 5.08, 14.26], [-2.2, 6.35, 15.07], [-2.2, 3.81, 17.01], [0.0, 5.08, 18.95], [-2.2, 6.35, 19.75], [0.0, 5.08, 21.65], [-2.2, 6.34, 22.46], [6.6, 3.81, 24.45], [-0.02, 5.07, 26.45], [-2.2, 6.52, 27.07], [6.6, 1.27, 7.04], [4.4, 2.54, 7.63], [4.4, 0.0, 9.64], [6.6, 1.27, 11.56], [4.4, 2.54, 12.36], [6.6, 1.27, 14.26], [4.4, 2.54, 15.07], [4.4, 0.0, 17.01], [6.6, 1.27, 18.95], [4.4, 2.54, 19.75], [6.6, 1.27, 21.65], [4.41, 2.55, 22.46], [0.01, 7.62, 24.36], [6.6, 1.29, 26.45], [4.26, 2.45, 27.08], [4.4, 5.09, 7.04], [2.2, 6.36, 7.63], [2.2, 3.82, 9.64], [4.4, 5.08, 11.56], [2.2, 6.35, 12.36], [4.4, 5.08, 14.26], [2.2, 6.35, 15.07], [2.2, 3.81, 17.01], [4.4, 5.08, 18.95], [2.2, 6.35, 19.75], [4.4, 5.08, 21.65], [2.2, 6.35, 22.46], [2.2, 3.82, 24.37], [4.42, 5.07, 26.46], [2.2, 6.35, 27.08], [-0.08, 2.59, 53.46], [-0.01, 2.56, 50.7], [2.21, 6.36, 50.98], [-2.22, 6.36, 50.96], [4.4, 2.57, 50.97], [2.28, 1.24, 50.04], [4.39, 5.1, 50.05], [-0.0, 5.2, 50.03], [6.51, 1.23, 50.04], [2.19, 1.28, 47.34], [4.38, 5.1, 47.35], [-0.02, 5.1, 47.34], [6.58, 1.28, 47.34], [-0.02, 7.64, 46.5], [-2.22, 3.82, 46.5], [2.18, 3.82, 46.5], [-4.42, 7.64, 46.5], [-0.02, 7.64, 43.85], [-2.22, 3.82, 43.85], [2.18, 3.82, 43.85], [-4.42, 7.64, 43.85], [2.18, 6.37, 43.0], [-0.02, 2.55, 43.0], [4.38, 2.55, 43.0], [-2.22, 6.37, 43.0], [2.18, 6.37, 40.35], [-0.02, 2.55, 40.35], [4.38, 2.55, 40.35], [-2.22, 6.37, 40.35], [4.38, 5.1, 39.51], [2.18, 1.28, 39.51], [6.58, 1.28, 39.51], [-0.02, 5.1, 39.51], [4.38, 5.1, 36.85], [2.18, 1.28, 36.85], [6.58, 1.28, 36.85], [-0.02, 5.1, 36.85], [-2.22, 3.82, 36.01], [-0.02, 7.64, 36.01], [-4.42, 7.64, 36.01], [2.18, 3.82, 36.01], [-2.2, 3.81, 33.34], [4.38, 0.01, 33.36], [0.0, 0.01, 33.36], [2.2, 3.81, 33.36], [-0.0, 2.54, 32.49], [2.19, 6.36, 32.57], [-2.21, 6.34, 32.5], [4.41, 2.55, 32.5], [0.27, 2.39, 29.86], [2.17, 6.38, 29.92], [-2.23, 6.58, 29.87], [4.2, 2.46, 29.87], [4.51, 5.03, 29.17], [-0.14, 4.99, 29.18], [6.62, 1.44, 29.18]], "largest_force_eV_per_A": 0.03}, "notes_on_the_results": {"warnings": ["The slab of GaSb carries a field, by which its levels are put 0.36 eV lower at the interface than in its middle. The values are less sure for that.", "Alone, the slab of GaSb has states deep in its gap, as a face that isn't fully reconstructed does. Its bare levels, the dipole and the work may therefore be far from a real surface's, and so may the line-up where the crystals hardly bond.", "The joined cell has next to no gap in r²SCAN, so the offsets depend on how the states there are filled."]}, "run_times": ["structure search with the learned potential PET-MAD and D3 (116 atoms): 190 s on 16 vCPUs (AMD EPYC).", "r²SCAN+rVV10 potentials and edges of a bulk crystal in our DFT code, 2 runs (2 to 5 atoms): 4 to 5 s each on 16 vCPUs (AMD EPYC).", "HSE06 band edges of a bulk crystal in our DFT code, 2 runs (2 to 5 atoms): 8 to 12 s each on 16 vCPUs (AMD EPYC).", "r²SCAN+rVV10 relaxation of a slab in our DFT code, 5 runs (56 to 116 atoms): 30 to 346 s each on 16 vCPUs (AMD EPYC).", "r²SCAN+rVV10 single point of a slab in our DFT code, 5 runs (56 to 116 atoms): 70 to 432 s each on 16 vCPUs (AMD EPYC, Intel Xeon)."]}